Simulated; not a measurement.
{"series": "Reactions of ScCp2Cl in the gas: exchange at Sc–Cp", "what_changes": "the other molecule", "about": "These values are gathered from the members' own records, and the series may have further members that aren't given here. A pair of members is compared in the methods that have both. The methods disagree on it if two put it in opposite orders, each by more than any stated margin, and it's otherwise too close to tell if one is within that margin. Signs are counted likewise. A percentage is null where the mean size is within the margin. Agreement between methods doesn't show that they're right.", "quantities": [{"quantity": "the reaction's enthalpy at 298 K, in kJ/mol", "methods_and_checks": ["Single points in def2-TZVPD in PySCF, on ωB97X-D3(BJ) structures (or in a few cases ωB97X-V's) that the learned potential OrbMol-v2 proposed, with harmonic thermal terms. Each is one reaction of free molecules in the gas, which was listed by rule, and the pair may react faster in another way. Against measurements on small molecules, ωB97M-V missed three of our five marks. Its reaction enthalpies are off by 7 kJ/mol on average (8%) in 27 cases with no transition metal, which passed, and by 20 (24%) in 14 with one, which missed. Its 16 rates of abstraction are off threefold on average, which passed. Its 12 other rates are off twentyfold, and their changes between like cases by 106%, which missed. The worst are its only two of transition metals: Ti(NMe2)4 with NH3 is ten million times too slow, for no known reason, and Fe(CO)4 with H2, which changes spin, 20,000 times too fast. Its 20 activation energies are off by 7 kJ/mol (42%), which missed. In that order CCSD(T), which lacks that Ti case, is off by 6%, 16%, elevenfold, eightfold and 21%. Four more cases have no calculated rate. Nearly all the rates are of silanes and germanes, and none is of Mo, W, Ru, Rh or Ir, nor of an exchange between centres, a silylation, an addition to an oxo or a transfer of O."], "members": [{"member": "ScCp2Cl + Al(CH3)3 → Sc(CH3)CpCl + Al(CH3)2Cp (Cp is cyclopentadienyl, C5H5)", "ωB97M-V": 143.7, "PW6B95-D3(BJ)": 143.9, "PBE0-D3(BJ)": 141.8, "r²SCAN-D4": 143.1}, {"member": "ScCp2Cl + AlCl3 → ScCpCl2 + AlCpCl2 (Cp is cyclopentadienyl, C5H5)", "note": "Its own record has doubts.", "ωB97M-V": 52.9, "PW6B95-D3(BJ)": 47.8, "PBE0-D3(BJ)": 45.0, "r²SCAN-D4": 49.1}, {"member": "ScCp2Cl + AlH3 → ScHCpCl + AlH2Cp (Cp is cyclopentadienyl, C5H5)", "note": "Its own record has doubts.", "ωB97M-V": 131.0, "PW6B95-D3(BJ)": 131.9, "PBE0-D3(BJ)": 129.3, "r²SCAN-D4": 132.3}, {"member": "ScCp2Cl + CH3OH → Sc(CH3O)CpCl + CpH (Cp is cyclopentadienyl, C5H5)", "ωB97M-V": 31.6, "PW6B95-D3(BJ)": 38.0, "PBE0-D3(BJ)": 33.5, "r²SCAN-D4": 26.2}, {"member": "ScCp2Cl + HCOOH → Sc(HCOO)CpCl + CpH (Cp is cyclopentadienyl, C5H5)", "note": "Its own record has doubts.", "ωB97M-V": -40.3, "PW6B95-D3(BJ)": -30.8, "PBE0-D3(BJ)": -34.4, "r²SCAN-D4": -43.4}, {"member": "ScCp2Cl + HCl → ScCpCl2 + CpH (Cp is cyclopentadienyl, C5H5)", "ωB97M-V": 1.8, "PW6B95-D3(BJ)": 7.1, "PBE0-D3(BJ)": 0.2, "r²SCAN-D4": -2.0}, {"member": "ScCp2Cl + HI → ScCpClI + CpH (Cp is cyclopentadienyl, C5H5)", "ωB97M-V": 10.9, "PW6B95-D3(BJ)": 13.5, "PBE0-D3(BJ)": 4.8, "r²SCAN-D4": 6.8}, {"member": "ScCp2Cl + N2H4 → Sc(NH2NH)CpCl + CpH (Cp is cyclopentadienyl, C5H5)", "ωB97M-V": 52.6, "PW6B95-D3(BJ)": 60.0, "PBE0-D3(BJ)": 54.2, "r²SCAN-D4": 47.5}, {"member": "ScCp2Cl + SiH4 → Sc(SiH3)CpCl + CpH (Cp is cyclopentadienyl, C5H5)", "ωB97M-V": 217.8, "PW6B95-D3(BJ)": 221.3, "PBE0-D3(BJ)": 206.6, "r²SCAN-D4": 218.5}], "agreement": {"margin": 4.0, "all methods": {"on_each_member's_sign": {"agree": 8, "disagree": 0, "too_close_to_tell": 1}, "on_each_pair's_order": {"agree": 35, "disagree": 0, "too_close_to_tell": 1}}, "PW6B95-D3(BJ) against ωB97M-V": {"on_each_member's_sign": {"agree": 8, "disagree": 0, "too_close_to_tell": 1}, "on_each_pair's_order": {"agree": 35, "disagree": 0, "too_close_to_tell": 1}, "mean_difference": 3.41, "mean_absolute_difference_as_percent_of_the_mean_size": 6.0, "mean_absolute_difference_in_changes_between_members_as_percent_of_their_mean_size": 5.4}, "PBE0-D3(BJ) against ωB97M-V": {"on_each_member's_sign": {"agree": 8, "disagree": 0, "too_close_to_tell": 1}, "on_each_pair's_order": {"agree": 35, "disagree": 0, "too_close_to_tell": 1}, "mean_difference": -2.33, "mean_absolute_difference_as_percent_of_the_mean_size": 5.8, "mean_absolute_difference_in_changes_between_members_as_percent_of_their_mean_size": 6.6}, "r²SCAN-D4 against ωB97M-V": {"on_each_member's_sign": {"agree": 8, "disagree": 0, "too_close_to_tell": 1}, "on_each_pair's_order": {"agree": 35, "disagree": 0, "too_close_to_tell": 1}, "mean_difference": -2.66, "mean_absolute_difference_as_percent_of_the_mean_size": 4.1, "mean_absolute_difference_in_changes_between_members_as_percent_of_their_mean_size": 3.0}}}, {"quantity": "the enthalpy of the fastest path's highest saddle over the free reactants at 298 K, in kJ/mol", "methods_and_checks": ["Single points in def2-TZVPD in PySCF, on ωB97X-D3(BJ) structures (or in a few cases ωB97X-V's) that the learned potential OrbMol-v2 proposed, with harmonic thermal terms. Each is one reaction of free molecules in the gas, which was listed by rule, and the pair may react faster in another way. Against measurements on small molecules, ωB97M-V missed three of our five marks. Its reaction enthalpies are off by 7 kJ/mol on average (8%) in 27 cases with no transition metal, which passed, and by 20 (24%) in 14 with one, which missed. Its 16 rates of abstraction are off threefold on average, which passed. Its 12 other rates are off twentyfold, and their changes between like cases by 106%, which missed. The worst are its only two of transition metals: Ti(NMe2)4 with NH3 is ten million times too slow, for no known reason, and Fe(CO)4 with H2, which changes spin, 20,000 times too fast. Its 20 activation energies are off by 7 kJ/mol (42%), which missed. In that order CCSD(T), which lacks that Ti case, is off by 6%, 16%, elevenfold, eightfold and 21%. Four more cases have no calculated rate. Nearly all the rates are of silanes and germanes, and none is of Mo, W, Ru, Rh or Ir, nor of an exchange between centres, a silylation, an addition to an oxo or a transfer of O."], "members": [{"member": "ScCp2Cl + CH3OH → Sc(CH3O)CpCl + CpH (Cp is cyclopentadienyl, C5H5)", "ωB97M-V": 29.5, "PW6B95-D3(BJ)": 29.9, "PBE0-D3(BJ)": 21.4, "r²SCAN-D4": 3.8}, {"member": "ScCp2Cl + HCOOH → Sc(HCOO)CpCl + CpH (Cp is cyclopentadienyl, C5H5)", "note": "Its own record has doubts.", "ωB97M-V": -14.1, "PW6B95-D3(BJ)": -16.2, "PBE0-D3(BJ)": -22.7, "r²SCAN-D4": -39.8}, {"member": "ScCp2Cl + HCl → ScCpCl2 + CpH (Cp is cyclopentadienyl, C5H5)", "ωB97M-V": 12.1, "PW6B95-D3(BJ)": 3.0, "PBE0-D3(BJ)": -6.4, "r²SCAN-D4": -17.5}, {"member": "ScCp2Cl + HI → ScCpClI + CpH (Cp is cyclopentadienyl, C5H5)", "ωB97M-V": 16.7, "PW6B95-D3(BJ)": 0.1, "PBE0-D3(BJ)": -7.4, "r²SCAN-D4": -12.4}, {"member": "ScCp2Cl + N2H4 → Sc(NH2NH)CpCl + CpH (Cp is cyclopentadienyl, C5H5)", "ωB97M-V": 49.7, "PW6B95-D3(BJ)": 53.5, "PBE0-D3(BJ)": 36.7, "r²SCAN-D4": 23.0}, {"member": "ScCp2Cl + SiH4 → Sc(SiH3)CpCl + CpH (Cp is cyclopentadienyl, C5H5)", "ωB97M-V": 145.0, "PW6B95-D3(BJ)": 129.2, "PBE0-D3(BJ)": 117.3, "r²SCAN-D4": 115.9}], "agreement": {"margin": 4.0, "all methods": {"on_each_member's_sign": {"agree": 3, "disagree": 2, "too_close_to_tell": 1}, "on_each_pair's_order": {"agree": 14, "disagree": 0, "too_close_to_tell": 1}}, "PW6B95-D3(BJ) against ωB97M-V": {"on_each_member's_sign": {"agree": 4, "disagree": 0, "too_close_to_tell": 2}, "on_each_pair's_order": {"agree": 14, "disagree": 0, "too_close_to_tell": 1}, "mean_difference": -6.57, "mean_absolute_difference_as_percent_of_the_mean_size": 17.9, "mean_absolute_difference_in_changes_between_members_as_percent_of_their_mean_size": 17.1}, "PBE0-D3(BJ) against ωB97M-V": {"on_each_member's_sign": {"agree": 4, "disagree": 2}, "on_each_pair's_order": {"agree": 14, "disagree": 0, "too_close_to_tell": 1}, "mean_difference": -16.7, "mean_absolute_difference_as_percent_of_the_mean_size": 37.4, "mean_absolute_difference_in_changes_between_members_as_percent_of_their_mean_size": 16.3}, "r²SCAN-D4 against ωB97M-V": {"on_each_member's_sign": {"agree": 3, "disagree": 2, "too_close_to_tell": 1}, "on_each_pair's_order": {"agree": 15, "disagree": 0}, "mean_difference": -27.7, "mean_absolute_difference_as_percent_of_the_mean_size": 62.1, "mean_absolute_difference_in_changes_between_members_as_percent_of_their_mean_size": 3.5}}}]}